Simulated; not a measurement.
{"formula": "Sr2Nb2O7", "space_group": "Cmcm", "property": "lattice thermal conductivity", "of": {"temperature_K": 300}, "method": {"name": "harmonic phonons by finite displacements in r²SCAN", "program": "Our DFT code for the forces and phonopy 4.13 for the interpolation, with our own scripts for the force constants and sums", "known_error": "In our tests of r²SCAN, 11 of 136 crystals with a measured structure had an imaginary mode, and in 7 crystals whose lowest mode was at 20i to 73i cm⁻¹, VASP's lay within 9 cm⁻¹ of it."}, "notes": ["Wavevectors q are in the reciprocal axes of the conventional cell.", "The remaining notes are on the crystal's structure and ground state.", "The gap in r²SCAN is typically 20 to 30% too narrow, by our tests."], "caution": "Some of these results are doubtful; see the notes after them.", "structure": {"cell": {"a": 3.968, "b": 27.192, "c": 5.706}, "sites": [["Sr", "4c", 0, 0.2881, 0.25], ["Sr", "4c", 0, 0.5528, 0.25], ["Nb", "4c", 0, 0.1608, 0.25], ["Nb", "4c", 0, 0.9444, 0.25], ["O", "4a", 0, 0, 0], ["O", "4c", 0, 0.4528, 0.25], ["O", "4c", 0, 0.6504, 0.25], ["O", "8f", 0, 0.0997, 0.0071], ["O", "8f", 0, 0.2072, 0.0117]], "relaxed_in": "r²SCAN", "starting_structure": "a guess, made by putting other elements into another crystal's structure, and relaxing or resizing it with learned potentials"}, "values": {"conductivity_W_per_m_K": null}, "ground_state": {"method": "r²SCAN", "program": "our DFT code", "energy_above_hull_meV_per_atom": 6, "magnetic_order": "none"}, "notes_on_the_results": {"notes": ["No conductivity was calculated, since the Boltzmann equation needs every phonon to be real.", "There are imaginary modes at 3 of the 6 wavevectors that were calculated. The lowest calculated mode is 84i cm⁻¹ at q = (1/2, 1/2, 0). It has 93% of its kinetic energy on O. O moves furthest. So the crystal would distort at 0 K, unless zero-point motion prevents it. Heat can make such a structure stable, which harmonic phonons can't show.", "The remaining notes are on the crystal's structure and ground state.", "The crystal lies 6 meV per atom above another structure of this formula, in space group Pna2_1."]}, "run_times": {"this_property": ["Our DFT code, r²SCAN single point (22 atoms, 120 k-points): 34 s on 4 vCPUs (AMD EPYC).", "Our DFT code, r²SCAN single point, 97 runs: from 16 s (22 atoms, 120 k-points) to 1.7 min (44 atoms, 60 k-points) on 16 vCPUs, summing to 72 min.", "Our DFT code, r²SCAN DFPT permittivity and Born charges with their ground state (22 atoms, 60 k-points, further k-points of its own for the field's response): 25 s on 16 vCPUs (AMD EPYC).", "phonopy, phonon spectrum and thermal properties from given force constants (22 atoms): 14 s on 4 vCPUs (Intel Xeon).", "phonopy, phonon density of states from given force constants (22 atoms): 4 s on 4 vCPUs (Intel Xeon).", "Together these used 19 vCPU-hours."]}}